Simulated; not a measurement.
{"subject": "Segregation of Br to the Σ9 (114)[1-10] symmetric tilt boundary of Mo (bcc)", "series": ["Guests at the Σ9 (114)[1-10] symmetric tilt boundary of Mo (bcc), in which the guest changes", "Br at the grain boundaries of Mo (bcc), in which the boundary changes", "Br at the Σ9 (114)[1-10] symmetric tilt boundary of bcc metals, in which the host changes"], "method": "Plane-wave PAW r²SCAN, at a cutoff of 450 eV, with no spin–orbit coupling, zero-point energy or entropy. The periodic cell has 144 sites and one guest for every 0.84 nm² of the boundary, 8.9 Å from its images. Its size is fixed, and its second boundary, whose atoms are held, is 13.6 Å away. The learned potential PET-MAD proposed forms at the boundary from 25 starts. r²SCAN relaxed 7 of those forms, mostly the likeliest to be lowest. The perfect crystal, in a cell of 128 sites, was searched likewise. The starts had the guest both on sites and in holes, and an atom that it replaces goes to the perfect crystal. A guest beside a vacancy wasn't tried, and a large one may lie lower there. Relaxations ran to 0.015 eV/Å, looser than the program's default, on 5 k-points with a Gaussian smearing of 0.25 eV. Each energy is a single point on 24 k-points, at a smearing of 0.15 eV, with a search for lower electronic states, extrapolated to no smearing. In those the program solves a few k-points and interpolates to the rest, which isn't its default, and the search's trials take a coarser mesh. The other cells' meshes are about as dense. The other methods are such single points on r²SCAN's lowest structures, scaled to their own volume of Mo: PBEsol (300 eV, lengths × 0.9932) and RPBE (300 eV, lengths × 1.008). Neighbours are an element's atoms up to 1.25 times as far as its nearest. A segregation energy is a form's energy less that of the guest's lowest form in the perfect crystal, so a negative one means that the boundary binds it. Whether the guest would dissolve or precipitate isn't tested.", "known_errors": "In our tests on 14 cases in metals, twice the area moved the lowest segregation energy by 0.04 eV on average (6% of the mean size, and at most 0.20 eV), and the change in the work of separation by 0.05 eV on average (5% of the mean size, and at most 0.39 eV). Harder searches on other potentials found a form over 0.05 eV lower, in the bulk or at the boundary, in none of 40 random cases, and on the faces in 1 of 40.", "lab_check": "This sort missed its lab check, of segregation energies in metals. Differences between guests' enthalpies in one metal were off by 0.43 eV, or 139% of their measured size. The median of three of our higher-energy boundaries stood for a polycrystal. Ours is the lowest site's energy at 0 K, while a measurement is made hot, and averages over many sites.", "clean_boundary": {"method": "r²SCAN", "crystal": "bcc", "sigma": 9, "disorientation_deg": 38.94, "energy_J_m2": 2.092, "excess_volume_A": 0.28, "work_of_separation_J_m2": 4.62, "roomiest_hole_radius_A": 2.16, "roomiest_hole_radius_in_the_bulk_A": 1.76, "repeat_in_coincidence_cells": 1, "found_by": "A search of 4,079 trials on interatomic potentials, ranked by the learned PET-MAD, varied the grains' slide, the boundary's number of atoms and its repeat, at the crystal's composition. r²SCAN relaxed the lowest candidates, and this is the lowest of those that ended soundly, or the simplest that ties with it."}, "in_the_perfect_crystal": [{"form": "in place of Mo", "r²SCAN": {"site_without_the_guest": {"neighbours": "14 Mo at a mean 2.91 Å", "Voronoi_volume_A3": 15.6}, "guest_to_neighbours_A": {"Mo": [2.75, 2.75, 2.75, 2.75, 2.75, 2.75, 2.76, 2.76, 3.2, 3.2, 3.2, 3.2, 3.2, 3.2]}, "guest_Voronoi_volume_A3": 16.1, "largest_move_of_the_host_A": 0.05, "guest_Bader_charge_e": -0.71}}], "at_the_boundary": [{"form": "in place of Mo, on the plane (the roomiest site)", "such_places_per_nm2": 4.75, "r²SCAN": {"site_without_the_guest": {"neighbours": "12 Mo at a mean 3.05 Å", "Voronoi_volume_A3": 19.3}, "guest_off_that_site_A": 0.84, "guest_to_neighbours_A": {"Mo": [2.58, 2.67, 2.68, 2.72, 2.78, 2.82]}, "guest_Voronoi_volume_A3": 19.8, "largest_move_of_the_host_A": 0.15, "guest_Bader_charge_e": -0.6, "segregation_energy_eV": -1.84}}, {"form": "interstitial, on the plane", "such_places_per_nm2": 9.5, "r²SCAN": {"nearest_site_of_the_clean_cell_A": 1.45, "guest_to_neighbours_A": {"Mo": [2.42, 2.51, 2.51, 2.55, 2.56, 2.59, 2.73]}, "guest_Voronoi_volume_A3": 15.5, "largest_move_of_the_host_A": 1.02, "guest_Bader_charge_e": -0.78, "segregation_energy_eV": -1.83}}, {"form": "in place of Mo, 1.6 Å from the plane", "such_places_per_nm2": 4.75, "r²SCAN": {"site_without_the_guest": {"neighbours": "9 Mo at a mean 2.82 Å", "Voronoi_volume_A3": 16.7}, "guest_off_that_site_A": 0.81, "guest_to_neighbours_A": {"Mo": [2.51, 2.53, 2.61, 2.7, 2.71, 2.98, 2.99]}, "guest_Voronoi_volume_A3": 18.3, "largest_move_of_the_host_A": 0.28, "guest_Bader_charge_e": -0.67, "segregation_energy_eV": -1.69}}, {"form": "in place of Mo, 1.7 Å from the plane", "such_places_per_nm2": 4.75, "r²SCAN": {"site_without_the_guest": {"neighbours": "13 Mo at a mean 2.90 Å", "Voronoi_volume_A3": 16.2}, "guest_off_that_site_A": 0.77, "guest_to_neighbours_A": {"Mo": [2.52, 2.54, 2.61, 2.69, 2.73, 2.97, 3.03]}, "guest_Voronoi_volume_A3": 18.4, "largest_move_of_the_host_A": 0.7, "guest_Bader_charge_e": -0.67, "segregation_energy_eV": -1.66}}, {"form": "in place of Mo, on the plane (the tightest site)", "such_places_per_nm2": 4.75, "r²SCAN": {"site_without_the_guest": {"neighbours": "11 Mo at a mean 2.78 Å", "Voronoi_volume_A3": 15.1}, "guest_to_neighbours_A": {"Mo": [2.52, 2.54, 2.6, 2.68, 2.68, 2.68, 2.68, 2.98, 3.01]}, "guest_Voronoi_volume_A3": 15.2, "largest_move_of_the_host_A": 0.18, "guest_Bader_charge_e": -0.88, "segregation_energy_eV": -1.65}}, {"form": "in place of Mo, 1.3 Å from the plane", "such_places_per_nm2": 4.75, "r²SCAN": {"site_without_the_guest": {"neighbours": "11 Mo at a mean 2.84 Å", "Voronoi_volume_A3": 16.3}, "guest_to_neighbours_A": {"Mo": [2.52, 2.65, 2.69, 2.7, 2.7, 2.7, 2.74, 3.11]}, "guest_Voronoi_volume_A3": 16.9, "largest_move_of_the_host_A": 0.2, "guest_Bader_charge_e": -0.76, "segregation_energy_eV": -1.49}}], "lowest_form": {"segregation_energy_eV": {"r²SCAN": -1.84, "PBEsol": -1.38, "RPBE": -1.56}, "agreement": "The methods agree on the sign. In r²SCAN, PBEsol and RPBE the boundary binds the guest. They span 0.46 eV, or 25% of the largest."}, "cohesion": {"method": "The cell is parted at the weakest cut that was found for the clean boundary (others may be as weak) by 13 Å of vacuum, with a dipole correction, and relaxed. The change in the work of separation is the guest's energy on the faces less that in its lowest form at the boundary (Rice and Wang's measure), so a positive one strengthens it and a negative one embrittles it. This is ideal brittle parting, with no plasticity, and it matters only as far as the guest gathers there. r²SCAN relaxed 6 of the potential's forms on the faces.", "lab_check": "This sort passed its lab check, of the sign of a guest's effect on cohesion in metals. Most of those measurements are loose, and the size of the change is unchecked.", "with_the_guest_in_its_lowest_form_on_or_just_under_either_face": {"form": "added, 2.0 Å beyond the outermost plane of a face", "r²SCAN": {"guest_to_neighbours_A": {"Mo": [2.6, 2.66]}, "largest_move_of_the_host_A": 0.12, "guest_Bader_charge_e": -0.6, "change_in_work_function_eV": 0.21, "segregation_energy_eV": -6.69}, "change_in_work_of_separation_eV_per_guest": {"r²SCAN": -4.85, "PBEsol": -4.44, "RPBE": -4.7}, "at_this_coverage": {"r²SCAN": {"J_m2": -0.92, "percent_of_the_clean_work": -20.0}}, "agreement": "The methods agree on the sign. In r²SCAN, PBEsol and RPBE it lowers the work of separation of the boundary. They span 0.41 eV, or 8% of the largest."}, "with_the_guest_left_where_that_cut_finds_it": {"form": "2.0 Å beyond the outermost plane of a face, with one Mo site left empty on the other face", "r²SCAN": {"site_without_the_guest": {"neighbours": "8 Mo at a mean 2.81 Å"}, "guest_to_neighbours_A": {"Mo": [2.6, 2.66]}, "largest_move_of_the_host_A": 0.33, "guest_Bader_charge_e": -0.6, "change_in_work_function_eV": 0.21, "segregation_energy_eV": -5.77}, "change_in_work_of_separation_eV_per_guest": {"r²SCAN": -3.93, "PBEsol": -3.48, "RPBE": -3.9}, "at_this_coverage": {"r²SCAN": {"J_m2": -0.75, "percent_of_the_clean_work": -16.2}}, "agreement": "The methods agree on the sign. In r²SCAN, PBEsol and RPBE it lowers the work of this parting, which isn't the easiest. They span 0.45 eV, or 11% of the largest."}}, "structure": {"about": "The lowest form at the boundary, relaxed in r²SCAN, in Å, from the guest outwards. The boundary is normal to z.", "cell": [[8.912, 0.0, 0.0], [0.0, 9.452, 0.0], [0.0, 0.0, 27.294]], "atoms": "Br 0.00 0.00 0.00; Mo -0.83 -2.45 0.00; Mo 1.47 0.65 2.13; Mo 1.47 0.70 -2.12; Mo 1.49 2.28 0.00; Mo 1.47 -1.91 -1.40; Mo 1.47 -1.95 1.41; Mo -0.79 2.81 1.40; Mo -0.81 -1.38 -2.81; Mo -0.81 -1.44 2.83; Mo -0.80 2.89 -1.37; Mo -3.04 0.62 2.05; Mo -3.05 0.69 -2.06; Mo 3.78 0.12 0.14; Mo -3.03 2.27 0.00; Mo -0.81 1.17 3.52; Mo -0.81 1.25 -3.49; Mo -3.06 -1.90 -1.39; Mo -3.06 -1.96 1.40; Mo 3.65 -2.50 0.00; Mo 1.43 3.30 2.80; Mo -0.80 -4.05 -1.97; Mo 1.43 -0.82 -4.28; Mo 1.43 3.38 -2.78; Mo 1.44 -0.90 4.30; Mo -0.80 -4.12 1.95; Mo 3.66 -1.36 -2.77; Mo 1.41 -4.59 0.10; Mo 3.66 2.80 1.37; Mo 3.66 -1.43 2.79; Mo 3.66 2.86 -1.36; Mo 1.43 -3.49 -3.46; Mo 1.43 -3.56 3.47; Mo 3.68 1.17 3.48; Mo 3.68 1.25 -3.47; Mo -3.02 3.29 2.78; Mo -3.03 -0.82 -4.26; Mo -3.02 3.37 -2.76; Mo -3.03 -0.90 4.28; Mo 1.43 1.71 5.00; Mo -3.02 -4.57 0.15; Mo 1.43 1.79 -4.99; Mo -3.03 -3.49 -3.46; Mo -0.80 3.83 4.28; Mo -0.80 -0.31 -5.74; Mo -0.80 -2.94 -4.95; Mo 3.65 -4.05 -2.04; Mo -0.80 -0.40 5.76; Mo -3.03 -3.57 3.47; Mo -0.80 3.91 -4.26; Mo -0.80 -3.02 4.96; Mo 3.65 -4.11 2.03; Mo -3.02 1.71 5.00; Mo -3.02 1.79 -4.98; Mo 3.66 3.83 4.27; Mo 3.66 -0.31 -5.73; Mo 3.66 -0.40 5.74; Mo 3.66 3.91 -4.25; Mo 3.66 -2.94 -4.98; Mo -0.80 2.22 6.46; Mo 3.66 -3.03 4.98; Mo -0.80 2.31 -6.43; Mo 1.43 -2.42 -6.43; Mo 1.43 -2.51 6.45; Mo 1.43 4.33 5.74; Mo 1.43 0.23 -7.23; Mo 1.42 4.42 -5.73; Mo 1.43 0.14 7.25; Mo -3.03 -2.42 -6.43; Mo -3.02 -2.51 6.45; Mo 3.66 2.22 6.45; Mo 3.66 2.31 -6.43; Mo -3.02 4.33 5.74; Mo -3.02 0.22 -7.23; Mo -3.02 4.42 -5.72; Mo -3.02 0.14 7.25; Mo -0.80 -1.89 -7.93; Mo -0.80 -1.98 7.94; Mo 1.43 2.75 7.96; Mo -0.80 -4.50 -7.22; Mo 1.43 2.84 -7.94; Mo -0.80 -4.59 7.24; Mo -0.80 0.65 8.70; Mo -0.80 0.75 -8.70; Mo 3.66 -1.89 -7.94; Mo -3.03 2.75 7.95; Mo -3.03 2.84 -7.94; Mo 3.66 -1.98 7.95; Mo 3.66 -4.50 -7.22; Mo 3.66 -4.59 7.24; Mo 3.66 0.64 8.70; Mo 3.66 0.75 -8.70; Mo 1.43 -1.38 -9.40; Mo 1.43 -1.48 9.42; Mo 1.43 -3.98 -8.70; Mo 1.43 -4.08 8.70; Mo -3.02 -1.38 -9.40; Mo -0.80 3.25 9.42; Mo -3.02 -1.48 9.42; Mo -0.80 3.35 -9.40; Mo -3.02 -3.98 -8.70; Mo -3.02 -4.08 8.70; Mo 1.43 1.28 -10.19; Mo 1.43 1.18 10.21; Mo 3.66 3.25 9.42; Mo 3.66 3.35 -9.40; Mo -3.02 1.28 -10.19; Mo -3.02 1.18 10.21; Mo -0.80 -3.44 -10.19; Mo -0.80 -3.54 10.21; Mo -0.80 -0.84 -10.88; Mo -0.80 -0.94 10.91; Mo 3.66 -3.45 -10.19; Mo 3.66 -3.55 10.20; Mo 3.66 -0.84 -10.88; Mo 3.66 -0.94 10.92; Mo 1.43 3.78 10.92; Mo 1.43 3.88 -10.88; Mo -0.80 1.75 11.62; Mo -0.80 1.85 -11.66; Mo -3.02 3.78 10.92; Mo -3.02 3.88 -10.88; Mo 1.43 -2.97 11.62; Mo 1.43 -2.88 -11.66; Mo 3.66 1.75 11.62; Mo 3.66 1.85 -11.66; Mo 1.43 -0.31 -12.27; Mo -3.02 -2.97 11.62; Mo -3.02 -2.88 -11.66; Mo 1.43 -0.42 12.29; Mo -3.02 -0.31 -12.27; Mo -3.02 -0.42 12.29; Mo -0.80 4.30 12.29; Mo -0.80 4.42 -12.27; Mo 3.66 4.30 12.29; Mo 3.66 4.42 -12.27; Mo -0.80 0.20 13.64; Mo -0.80 -2.43 -13.43; Mo 1.43 2.29 -13.43; Mo -3.02 2.29 -13.43; Mo 3.66 0.20 13.64; Mo 3.66 -2.43 -13.43; Mo 1.43 -4.53 13.64; Mo -3.02 -4.53 13.64"}, "run_times": ["relaxations with the learned potential PET-MAD, which propose the guest's sites, 3 runs (128 to 144 atoms): 70 to 251 s each on 16 vCPUs (AMD EPYC, Intel Xeon).", "r²SCAN relaxation, 16 runs (128 to 145 atoms): 177 to 1,455 s each on 8 vCPUs (AMD EPYC, Intel Xeon).", "r²SCAN single point, with a search for lower electronic states, in the DFT code, 8 runs (128 to 145 atoms): 331 to 1,559 s each on 16 vCPUs (AMD EPYC, AMD EPYC 9755, Intel Xeon 6975P-C).", "PBEsol stresses of the perfect crystal, for its lattice, in the DFT code (1 atoms): 5 s on 16 vCPUs (AMD EPYC).", "PBEsol single point, with a search for lower electronic states, in the DFT code, 3 runs (128 to 144 atoms): 144 to 545 s each on 16 vCPUs (AMD EPYC).", "RPBE stresses of the perfect crystal, for its lattice, in the DFT code (1 atoms): 4 s on 16 vCPUs (AMD EPYC).", "RPBE single point, with a search for lower electronic states, in the DFT code, 3 runs (128 to 144 atoms): 100 to 686 s each on 16 vCPUs (AMD EPYC).", "r²SCAN single point, with a search for lower electronic states, in the DFT code (144 atoms): 48 s on one H200.", "PBEsol single point, with a search for lower electronic states, in the DFT code, 4 runs (144 to 145 atoms): 23 to 35 s each on one H100.", "RPBE single point, with a search for lower electronic states, in the DFT code, 3 runs (144 to 145 atoms): 23 to 41 s each on one H100.", "RPBE single point, with a search for lower electronic states, in the DFT code (144 atoms): 27 s on one H200.", "r²SCAN relaxation (144 atoms): 19 s on one H200.", "r²SCAN relaxation, 5 runs (144 to 145 atoms): 395 to 1,941 s each on 16 vCPUs (AMD EPYC).", "r²SCAN single point, with a search for lower electronic states, in the DFT code, 4 runs (144 to 145 atoms): 90 to 110 s each on one H100.", "r²SCAN relaxation, 4 runs (144 atoms): 23 to 46 s each on one H100."]}